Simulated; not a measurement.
{"material": "amorphous Si₇₆Sc₂₄ oxide", "family": "silicate, aluminate and oxynitride glasses", "design": {"Al": 0, "Mg": 0, "Sr": 0, "La": 0, "Y": 0, "Sc": 24, "Ta": 0, "Ti": 0, "nitrogen": 0}, "nominal_atomic_percent": {"Si": 26.39, "Sc": 8.33, "O": 65.28}, "method": "One small cell of this glass, which a learned potential quenched from the melt. r²SCAN in the DFT code relaxed the atoms without spin, in a cell whose volume the potential had set, and HSE06 was run on the result. A gap lies between a cell's highest filled and lowest empty levels at Γ, so tail and defect states count. The formation energy is from the elements' crystals and O₂ and N₂ molecules, with no correction. The quench is many orders of magnitude faster than any real melt's, and the glass has no hydrogen or pores, so a deposited film may be denser or lighter. This composition may crystallise or unmix when it is really melted.", "check_against_measurements": "None of these values has been checked against measurements.", "atoms_in_the_cell": {"O": 51, "Sc": 6, "Si": 21}, "shows_crystalline_order": false, "formation_energy_ev_per_atom": -3.027, "r2scan_gap_ev": 3.773, "hse06_gap_ev": 5.159, "relaxation": {"converged": true, "steps": 7, "energy_change_ev": -0.139, "largest_force_left_ev_per_angstrom": 0.053}, "structure_from_the_learned_potential": {"cubic_cell_side_angstrom": 10.451, "positions_angstrom": {"O": [[0.206, 5.723, 2.245], [5.761, 7.211, 2.485], [6.02, 6.46, 5.344], [4.475, 2.954, 1.177], [8.596, 1.005, 0.775], [5.204, 1.157, 5.945], [5.697, 4.707, 2.712], [3.047, 7.135, 8.105], [6.072, 5.642, 0.231], [4.808, 4.022, 5.436], [1.342, 0.13, 9.048], [1.222, 0.183, 3.217], [8.213, 7.426, 6.906], [2.903, 2.232, 5.371], [8.854, 4.996, 6.315], [5.796, 1.155, 8.494], [10.093, 9.341, 1.364], [4.944, 2.242, 3.62], [6.991, 2.511, 2.087], [9.487, 1.882, 3.091], [2.275, 9.105, 1.343], [7.116, 9.916, 7.164], [0.887, 8.012, 3.284], [6.982, 3.026, 6.998], [9.143, 3.692, 1.282], [6.523, 9.107, 4.081], [4.222, 7.858, 0.08], [9.835, 9.797, 7.396], [4.858, 9.601, 1.937], [2.989, 4.807, 0.181], [8.836, 4.696, 3.794], [3.294, 7.2, 5.685], [8.425, 9.43, 9.62], [2.011, 9.283, 6.853], [0.948, 1.336, 6.756], [2.037, 3.203, 2.309], [3.752, 0.009, 10.094], [0.529, 5.921, 4.891], [2.034, 3.977, 7.196], [8.016, 6.003, 1.804], [4.719, 9.197, 7.029], [7.452, 9.123, 1.571], [2.286, 2.235, 10.376], [6.968, 3.357, 9.588], [2.687, 5.996, 3.315], [8.178, 5.605, 8.823], [5.61, 5.321, 8.272], [0.131, 6.321, 7.756], [3.169, 1.659, 7.984], [0.307, 3.341, 5.086], [8.396, 1.337, 8.438]], "Sc": [[4.03, 6.154, 9.667], [4.364, 5.928, 4.328], [0.944, 2.104, 3.573], [1.778, 5.885, 6.845], [6.434, 4.795, 6.434], [6.777, 8.221, 5.819]], "Si": [[8.47, 10.189, 8.181], [6.791, 4.955, 9.348], [0.915, 10.329, 7.494], [6.421, 5.904, 1.817], [4.516, 2.419, 5.148], [9.017, 6.187, 7.508], [2.881, 3.373, 0.945], [9.865, 4.642, 5.048], [6.174, 8.852, 2.539], [8.578, 2.229, 1.841], [5.575, 0.203, 7.194], [9.221, 5.0, 2.234], [1.156, 6.436, 3.383], [3.771, 9.238, 0.749], [2.184, 2.41, 6.863], [8.67, 9.833, 0.753], [0.997, 9.339, 2.316], [5.526, 3.049, 2.369], [7.054, 2.246, 8.384], [3.294, 8.27, 6.932], [2.673, 1.014, 9.429]]}}, "structure_relaxed_by_dft": {"cubic_cell_side_angstrom": 10.451, "positions_angstrom": {"O": [[0.213, 5.678, 2.272], [5.75, 7.2, 2.454], [5.984, 6.509, 5.367], [4.481, 2.934, 1.165], [8.57, 1.006, 0.762], [5.246, 1.173, 5.945], [5.698, 4.708, 2.704], [3.053, 7.118, 8.057], [6.079, 5.631, 0.226], [4.859, 4.046, 5.446], [1.313, 0.17, 9.06], [1.255, 0.156, 3.192], [8.176, 7.354, 6.915], [2.948, 2.247, 5.403], [8.872, 4.958, 6.327], [5.804, 1.125, 8.499], [10.082, 9.352, 1.367], [4.926, 2.261, 3.624], [6.997, 2.49, 2.123], [9.508, 1.874, 3.062], [2.26, 9.059, 1.317], [7.136, 9.915, 7.143], [0.875, 7.993, 3.275], [6.944, 3.073, 7.06], [9.119, 3.691, 1.271], [6.517, 9.09, 4.047], [4.239, 7.878, 0.035], [9.839, 9.823, 7.393], [4.843, 9.592, 1.924], [3.016, 4.828, 0.214], [8.834, 4.655, 3.802], [3.277, 7.258, 5.641], [8.451, 9.437, 9.602], [2.016, 9.294, 6.887], [0.966, 1.343, 6.747], [2.056, 3.206, 2.333], [3.718, 0.025, 10.102], [0.511, 5.905, 4.913], [2.05, 4.0, 7.185], [8.027, 6.002, 1.825], [4.71, 9.225, 7.031], [7.441, 9.124, 1.541], [2.259, 2.267, 10.397], [6.919, 3.338, 9.632], [2.673, 5.969, 3.364], [8.185, 5.531, 8.81], [5.616, 5.327, 8.274], [0.13, 6.35, 7.779], [3.146, 1.696, 8.013], [0.319, 3.316, 5.084], [8.386, 1.359, 8.436]], "Sc": [[4.009, 6.168, 9.655], [4.38, 5.986, 4.285], [0.963, 2.065, 3.568], [1.752, 5.894, 6.837], [6.455, 4.834, 6.433], [6.827, 8.22, 5.779]], "Si": [[8.479, 10.216, 8.18], [6.779, 4.932, 9.348], [0.922, 10.352, 7.506], [6.432, 5.889, 1.804], [4.545, 2.442, 5.162], [9.028, 6.14, 7.52], [2.882, 3.385, 0.967], [9.868, 4.596, 5.052], [6.166, 8.851, 2.501], [8.585, 2.223, 1.835], [5.595, 0.202, 7.186], [9.219, 4.975, 2.246], [1.137, 6.416, 3.404], [3.752, 9.238, 0.735], [2.191, 2.427, 6.862], [8.674, 9.839, 0.742], [0.993, 9.317, 2.307], [5.528, 3.039, 2.357], [7.026, 2.248, 8.417], [3.297, 8.284, 6.911], [2.645, 1.048, 9.449]]}}, "run_times": ["a learned potential's quench at 7 K/ps in LAMMPS, 4 melts to a run, 4 runs (398 to 403 atoms): 2,810 to 4,871 s each on 4 vCPUs (AMD EPYC, Intel Xeon).", "a learned potential's quench of 6 small cells in LAMMPS (78 atoms): 222 s on 4 vCPUs (AMD EPYC).", "r²SCAN relaxation, 6 runs (78 to 83 atoms): 38 to 74 s each on 16 vCPUs (AMD EPYC, Intel Xeon).", "r²SCAN single point, 6 runs (78 to 83 atoms): 7 to 10 s each on 16 vCPUs (AMD EPYC, Intel Xeon).", "HSE06 single point, 6 runs (78 to 83 atoms): 12 to 25 s each on 16 vCPUs (AMD EPYC)."]}